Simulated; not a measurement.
{"series": "Adsorption of compounds of Al on Si(111), with one F on each top Si atom", "what_changes": "the ligands", "about": "These values are gathered from the members' own records, and the series may have further members that aren't given here. A pair of members is compared in the methods that have both. The methods disagree on it if two put it in opposite orders, each by more than any stated margin, and it's otherwise too close to tell if one is within that margin. Signs are counted likewise. A percentage is null where the mean size is within the margin. Agreement between methods doesn't show that they're right.", "quantities": [{"quantity": "adsorption energy, in eV", "methods_and_checks": ["Plane-wave PAW DFT, with one adsorbate in a periodic slab's cell. A learned potential proposed the poses, r²SCAN+rVV10 relaxed the best, and the other functionals took its lowest structure, which they relaxed again on metals and left as it was elsewhere, so another form may be lower in them. Each value is for the lowest structure found in which the adsorbate stays whole, counted from the clean slab and the free adsorbate, and is negative for binding. A member that reacted in every start, or in effect in its lowest structure, is missing. Reactions weren't searched for and no barrier was calculated, so a member with no remark on a lower product may be only metastable too. Members can also differ in their cell, as each one's coverage shows, and unlike surfaces in their slab's thickness and in how fully they're ended."], "members": [{"member": "AlCl3", "note": "0.9 per nm²; Al bonded to the surface's F at 1.98 Å; counted from the monomer, though its vapour can be largely dimers; its class is unchecked against measurements", "r²SCAN+rVV10": -0.59, "rev-vdW-DF2": -0.46, "RPBE-D3": -0.36, "HSE06-D3": -0.64, "ωB97M-V": -0.59}, {"member": "AlMe2Cl", "note": "0.9 per nm²; Al bonded to the surface's F at 2.03 Å; counted from the monomer, though its vapour can be largely dimers; the search also met a lower product of a reaction, at -0.73 eV in r²SCAN+rVV10; its class is unchecked against measurements", "r²SCAN+rVV10": -0.48, "rev-vdW-DF2": -0.39, "RPBE-D3": -0.24, "HSE06-D3": -0.49, "ωB97M-V": -0.51}, {"member": "AlMe3", "note": "0.9 per nm²; Al partly bonded to the surface's F at 2.37 Å; counted from the monomer, though its vapour can be largely dimers; its class is unchecked against measurements", "r²SCAN+rVV10": -0.38, "rev-vdW-DF2": -0.33, "RPBE-D3": -0.29, "HSE06-D3": -0.43, "ωB97M-V": -0.39}], "agreement": {"margin": 0.05, "all methods": {"on_each_member's_sign": {"agree": 3, "disagree": 0}, "on_each_pair's_order": {"agree": 2, "disagree": 0, "too_close_to_tell": 1}}, "rev-vdW-DF2 against r²SCAN+rVV10": {"on_each_member's_sign": {"agree": 3, "disagree": 0}, "on_each_pair's_order": {"agree": 3, "disagree": 0}, "mean_difference": 0.09, "mean_absolute_difference_as_percent_of_the_mean_size": 18.6, "mean_absolute_difference_in_changes_between_members_as_percent_of_their_mean_size": 38.1}, "RPBE-D3 against r²SCAN+rVV10": {"on_each_member's_sign": {"agree": 3, "disagree": 0}, "on_each_pair's_order": {"agree": 2, "disagree": 0, "too_close_to_tell": 1}, "mean_difference": 0.187, "mean_absolute_difference_as_percent_of_the_mean_size": 38.6, "mean_absolute_difference_in_changes_between_members_as_percent_of_their_mean_size": 71.4}, "HSE06-D3 against r²SCAN+rVV10": {"on_each_member's_sign": {"agree": 3, "disagree": 0}, "on_each_pair's_order": {"agree": 3, "disagree": 0}, "mean_difference": -0.0367, "mean_absolute_difference_as_percent_of_the_mean_size": 7.6, "mean_absolute_difference_in_changes_between_members_as_percent_of_their_mean_size": 19.0}, "ωB97M-V against r²SCAN+rVV10": {"on_each_member's_sign": {"agree": 3, "disagree": 0}, "on_each_pair's_order": {"agree": 3, "disagree": 0}, "mean_difference": -0.0133, "mean_absolute_difference_as_percent_of_the_mean_size": 2.8, "mean_absolute_difference_in_changes_between_members_as_percent_of_their_mean_size": 14.3}}}]}